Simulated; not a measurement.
{"formula": "K3Na2LiPoO6", "space_group": "Cc", "property": "orbital make-up of the electronic states", "method": {"name": "r²SCAN, with Löwdin's projections of the states", "program": "our DFT code", "known_error": "In our tests on 61 crystals, our DFT code and VASP agreed within 0.05 eV on a centre and 1 point on a share nine times in ten, but another choice of orbitals often changes a share by 10 to 60% of itself, and typically moves a centre by 0.1 eV, or by 0.3 for an early metal's d and 0.7 for a metal's p."}, "notes": ["Our DFT code projects the states on free atoms' orbitals, made orthogonal by Löwdin's method, and our own script averages over energy, so counts and shares are approximate.", "A shell's centre is the mean energy of the middle 80% of its filled states, over all its element's atoms, and its marks are the means around their 10% and 90% points. Its count includes its share of the bonds, so a formally empty shell has one too.", "What a shell has below the lowest energy that is counted, as in the 2s bands of N, O and F, is left out, so its count can be short.", "Energies are from the valence-band top, and states are counted down to −12 eV, or −17 for K 3p. A shell may have gaps between its marks, so its centre is a mean and needn't be a level. Weight in a distant band can pull a mark far out, and the centre too.", "The shares of the highest filled and the lowest empty state are means over any states that are degenerate with them. Those within 0.3 eV can differ, since a flatter band nearby can outweigh that state.", "These states are calculated without spin–orbit coupling, which would split Po 6p.", "The remaining notes are on the crystal's structure and ground state.", "Nearly all the compounds of Po from which the hull is built are copies of like elements' compounds, so a missing competing phase is likelier than usual."], "caution": "Some of these results are doubtful; see the notes after them.", "structure": {"cell": {"a": 9.375, "b": 12.085, "c": 6.917, "beta": 93.33}, "sites": [["K", "4a", 0, 0.0182, 0], ["K", "4a", 0.1456, 0.4578, 0.5365], ["K", "4a", 0.3279, 0.0493, 0.3426], ["Na", "4a", 0.0442, 0.2712, 0.8835], ["Na", "4a", 0.2416, 0.287, 0.1876], ["Li", "4a", 0.1342, 0.2172, 0.5335], ["Po", "4a", 0.386, 0.2423, 0.7836], ["O", "4a", 0.0045, 0.3843, 0.1779], ["O", "4a", 0.0684, 0.1593, 0.2855], ["O", "4a", 0.2024, 0.1431, 0.7686], ["O", "4a", 0.2687, 0.3712, 0.8849], ["O", "4a", 0.3276, 0.2886, 0.5007], ["O", "4a", 0.4469, 0.1989, 0.0669]], "relaxed_in": "r²SCAN", "starting_structure": "a guess, made by putting other elements into another crystal's structure, with its cell estimated from like compounds, by learned potentials and a fit to DFT's volumes"}, "values": {"filled_shells": {"K 3p": {"electrons_per_atom": 6.0, "centre_eV": -12.32, "lower_mark_eV": -12.8, "upper_mark_eV": -11.8}, "Po 6p": {"electrons_per_atom": 1.4, "centre_eV": -3.84, "lower_mark_eV": -4.0, "upper_mark_eV": -3.7}, "O 2p": {"electrons_per_atom": 5.2, "centre_eV": -1.22, "lower_mark_eV": -3.5, "upper_mark_eV": -0.2}}, "shares_within_0.3_eV_of_the_valence_band_top_percent": {"O 2p": 98, "the rest": 2}, "shares_within_0.3_eV_of_the_conduction_band_bottom_percent": {"O 2p": 54, "the rest": 46}, "shares_of_the_highest_filled_state_percent": {"O 2p": 99, "the rest": 1}, "shares_of_the_lowest_empty_state_percent": {"O 2p": 48, "the rest": 52}}, "ground_state": {"method": "r²SCAN", "program": "our DFT code", "energy_above_hull_meV_per_atom": 0, "magnetic_order": "none"}, "notes_on_the_results": {"notes": ["The highest energy at which K 3p holds most of the states is −11.72 eV, and the next band begins 1.80 eV above that.", "The rest of the states lies in shells that aren't named, such as most elements' outer s, or in no orbital, as between the atoms. At the conduction-band bottom it is so large that the named shells are a poor description. Most metals' empty p shells aren't projected on, so their neighbours' counts and shares take in part of that weight.", "The remaining notes are on the crystal's structure and ground state.", "Spin–orbit coupling narrows the gap in r²SCAN little, if at all. In our tests on such compounds of Pb, Bi or Po, that gap was typically 20 to 30% narrower than HSE06's, which may itself be too wide."]}, "run_times": {"this_property": ["Our DFT code, r²SCAN single point with density of states (26 atoms, 4×4×4 k-mesh, 8×8×8 k-mesh for the density of states): 2.8 min on 16 vCPUs (Intel Xeon)."]}}